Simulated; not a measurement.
{"formula": "Fr2Ca3I8", "space_group": "C2/m", "property": "Bader charges", "method": {"name": "r²SCAN+rVV10, with Bader's analysis of the density", "program": "our DFT code", "known_error": "In our tests on over 100 crystals, our DFT code's and VASP's mean charges of an element differed by 0.01 e in the median, and by about 0.3 e at most, in perchlorates, where our DFT code's match a calculation with all the electrons."}, "notes": ["A Bader charge is not an oxidation state: in a salt it's usually smaller, and in an alloy it also counts how the atoms share the space.", "Our own script averages the atoms' charges, and gives any maximum of the density on a bond between two like atoms of a non-metal or metalloid to those atoms.", "The values leave out spin–orbit coupling.", "The remaining notes are on the crystal's structure and ground state.", "Nearly all the compounds of Fr from which the hull is built are copies of like elements' compounds, so a missing competing phase is likelier than usual.", "The gap of a halide in r²SCAN+rVV10 is typically 25 to 35% too narrow, by our tests.", "With spin–orbit coupling a gap in r²SCAN+rVV10 is usually too narrow, so it needn't be nearer the real one than the gap without."], "structure": {"cell": {"a": 18.776, "b": 9.105, "c": 7.964, "beta": 106.69}, "sites": [["Fr", "4i", 0.2575, 0, 0.8297], ["Ca", "2a", 0, 0, 0], ["Ca", "4h", 0, 0.2586, 0.5], ["I", "4i", 0.0967, 0, 0.3966], ["I", "4i", 0.3923, 0, 0.5515], ["I", "8j", 0.0948, 0.241, 0.8922]], "relaxed_in": "r²SCAN+rVV10", "starting_structure": "a guess, made by putting other elements into another crystal's structure, with its cell estimated from like compounds, by learned potentials and a fit to DFT's volumes"}, "values": {"mean_charges_e": {"Fr": 0.84, "Ca": 1.53, "I": -0.78}, "mean_basin_volumes_Å3": {"Fr": 45.4, "Ca": 14.7, "I": 56.3}}, "ground_state": {"method": "r²SCAN+rVV10", "program": "our DFT code", "energy_above_hull_meV_per_atom": 51, "magnetic_order": "none"}, "notes_on_the_results": {"notes": ["The basins leave out 10% of the cell, where the density is under 0.001 electrons per bohr³."]}, "run_times": {"this_property": ["Our DFT code, r²SCAN+rVV10 single point with Bader charges (13 atoms, 60 k-points): 48 s on 16 vCPUs (Intel Xeon)."]}}